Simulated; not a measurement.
{"formula": "LiY3GeS7", "space_group": "P6_3", "property": "orbital make-up of the electronic states", "method": {"name": "r²SCAN, with Löwdin's projections of the states", "program": "our DFT code", "known_error": "In our tests on 61 crystals, our DFT code and VASP agreed within 0.05 eV on a centre and 1 point on a share nine times in ten, but another choice of orbitals often changes a share by 10 to 60% of itself, and typically moves a centre by 0.1 eV, or by 0.3 for an early metal's d and 0.7 for a metal's p."}, "notes": ["Our DFT code projects the states on free atoms' orbitals, made orthogonal by Löwdin's method, and our own script averages over energy, so counts and shares are approximate.", "A shell's centre is the mean energy of the middle 80% of its filled states, over all its element's atoms, and its marks are the means around their 10% and 90% points. Its count includes its share of the bonds, so a formally empty shell has one too.", "Energies are from the valence-band top, and states are counted down to −17 eV. A shell may have gaps between its marks, so its centre is a mean and needn't be a level. Weight in a distant band can pull a mark far out, and the centre too.", "The shares of the highest filled and the lowest empty state are means over any states that are degenerate with them. Those within 0.3 eV can differ, since a flatter band nearby can outweigh that state.", "The rest of the states lies in shells that aren't named, such as most elements' outer s, or in no orbital, as between the atoms. Most metals' empty p shells aren't projected on, so their neighbours' counts and shares take in part of that weight.", "The d shell of Y is wide enough to take in part of the neighbours' states, so its weight in the filled states can be too high.", "The remaining notes are on the crystal's structure and ground state.", "The gap in r²SCAN is typically 20 to 30% too narrow, by our tests."], "structure": {"cell": {"a": 9.752, "c": 5.941}, "sites": [["Li", "2a", 0, 0, 0], ["Y", "6c", 0.1429, 0.3605, 0.203], ["Ge", "2b", "1/3", "2/3", 0.627], ["S", "2b", "1/3", "2/3", -0.0025], ["S", "6c", 0.1021, 0.2485, 0.7716], ["S", "6c", 0.0966, 0.5734, 0.4691]], "relaxed_in": "r²SCAN", "starting_structure": "a guess, made by putting other elements into another crystal's structure, and relaxing or resizing it with learned potentials"}, "values": {"filled_shells": {"Y 4d": {"electrons_per_atom": 1.7, "centre_eV": null, "lower_mark_eV": null, "upper_mark_eV": -0.9}, "Ge 4s": {"electrons_per_atom": 1.2, "centre_eV": -9.94, "lower_mark_eV": -14.1, "upper_mark_eV": -6.1}, "Ge 4p": {"electrons_per_atom": 2.2, "centre_eV": null, "lower_mark_eV": null, "upper_mark_eV": -2.3}, "S 3p": {"electrons_per_atom": 4.7, "centre_eV": -2.09, "lower_mark_eV": -4.2, "upper_mark_eV": -0.5}}, "shares_within_0.3_eV_of_the_valence_band_top_percent": {"S 3p": 92, "Y 4d": 5, "the rest": 2}, "shares_within_0.3_eV_of_the_conduction_band_bottom_percent": {"S 3p": 32, "Y 4d": 32, "Ge 4s": 22, "Ge 4p": 2, "the rest": 12}, "shares_of_the_highest_filled_state_percent": {"S 3p": 94, "Y 4d": 4, "the rest": 2}, "shares_of_the_lowest_empty_state_percent": {"S 3p": 33, "Ge 4s": 26, "Y 4d": 23, "Ge 4p": 2, "the rest": 15}}, "ground_state": {"method": "r²SCAN", "program": "our DFT code", "energy_above_hull_meV_per_atom": 0, "magnetic_order": "none"}, "notes_on_the_results": {"notes": ["Part of Y 4d lies far down, among the s bands, which pull its lower mark down to −11.6 eV, and can pull its centre too, which comes out at −3.31 eV, so neither is given as a value.", "Part of Ge 4p lies far down, among the s bands, which pull its lower mark down to −12.5 eV, and can pull its centre too, which comes out at −6.45 eV, so neither is given as a value."]}, "run_times": {"this_property": ["Our DFT code, r²SCAN single point with density of states (24 atoms, 45 k-points, 490-point k-mesh for the density of states): 96 s on 16 vCPUs (Intel Xeon)."]}}